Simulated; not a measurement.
{"series": "Reactions with Zn(C2H5)2 in the gas: exchange of ligands, by its Zn–C2H5, at a precursor's CH3", "what_changes": "the precursor, which may be a fragment of one or the product of its earlier exchanges, and may never have been made", "about": "These values are gathered from the members' own records, and the series may have further members that aren't given here. A pair of members is compared in the methods that have both. The methods disagree on it if two put it in opposite orders, each by more than any stated margin, and it's otherwise too close to tell if one is within that margin. Signs are counted likewise. A percentage is null where the mean size is within the margin. Agreement between methods doesn't show that they're right.", "quantities": [{"quantity": "the reaction's enthalpy at 298 K, in kJ/mol", "methods_and_checks": ["Single points in def2-TZVPD in PySCF, on ωB97X-D3(BJ) structures (or in a few cases ωB97X-V's) that the learned potential OrbMol-v2 proposed, with harmonic thermal terms. Each is one reaction of free molecules in the gas, which was listed by rule, and the pair may react faster in another way. Against measurements on small molecules, ωB97M-V missed three of our five marks. Its reaction enthalpies are off by 7 kJ/mol on average (8%) in 27 cases with no transition metal, which passed, and by 20 (24%) in 14 with one, which missed. Its 16 rates of abstraction are off threefold on average, which passed. Its 12 other rates are off twentyfold, and their changes between like cases by 106%, which missed. The worst are its only two of transition metals: Ti(NMe2)4 with NH3 is ten million times too slow, for no known reason, and Fe(CO)4 with H2, which changes spin, 20,000 times too fast. Its 20 activation energies are off by 7 kJ/mol (42%), which missed. In that order CCSD(T), which lacks that Ti case, is off by 6%, 16%, elevenfold, eightfold and 21%. Four more cases have no calculated rate. Nearly all the rates are of silanes and germanes, and none is of Mo, W, Ru, Rh or Ir, nor of an exchange between centres, a silylation, an addition to an oxo or a transfer of O."], "members": [{"member": "Al(C2H5)(CH3)2 + Zn(C2H5)2 → Al(C2H5)2(CH3) + Zn(C2H5)(CH3)", "ωB97M-V": -3.2, "PW6B95-D3(BJ)": -2.5, "PBE0-D3(BJ)": -2.5, "r²SCAN-D4": -1.6}, {"member": "Al(C2H5)(CH3)Cl + Zn(C2H5)2 → Al(C2H5)2Cl + Zn(C2H5)(CH3)", "note": "Its own record has doubts.", "ωB97M-V": -3.6, "PW6B95-D3(BJ)": -3.1, "PBE0-D3(BJ)": -2.9, "r²SCAN-D4": -1.8}, {"member": "Al(C2H5)2(CH3) + Zn(C2H5)2 → Al(C2H5)3 + Zn(C2H5)(CH3)", "ωB97M-V": -3.2, "PW6B95-D3(BJ)": -2.5, "PBE0-D3(BJ)": -2.5, "r²SCAN-D4": -1.6}, {"member": "Al(CH3)2Cl + Zn(C2H5)2 → Al(C2H5)(CH3)Cl + Zn(C2H5)(CH3)", "ωB97M-V": -4.2, "PW6B95-D3(BJ)": -3.6, "PBE0-D3(BJ)": -3.5, "r²SCAN-D4": -2.4}, {"member": "Al(CH3CH(CH3)O)(CH3)2 + Zn(C2H5)2 → Al(CH3CH(CH3)O)(C2H5)(CH3) + Zn(C2H5)(CH3)", "ωB97M-V": -2.5, "PW6B95-D3(BJ)": -2.0, "PBE0-D3(BJ)": -2.0, "r²SCAN-D4": -0.9}, {"member": "AlH(C2H5)(CH3) + Zn(C2H5)2 → AlH(C2H5)2 + Zn(C2H5)(CH3)", "ωB97M-V": -2.9, "PW6B95-D3(BJ)": -2.3, "PBE0-D3(BJ)": -2.3, "r²SCAN-D4": -1.3}, {"member": "AlH(CH3)2 + Zn(C2H5)2 → AlH(C2H5)(CH3) + Zn(C2H5)(CH3)", "note": "Its own record has doubts.", "ωB97M-V": -3.3, "PW6B95-D3(BJ)": -2.6, "PBE0-D3(BJ)": -2.6, "r²SCAN-D4": -1.7}, {"member": "B(CH2CH3)(CH3)2 + Zn(C2H5)2 → B(CH2CH3)2(CH3) + Zn(C2H5)(CH3)", "ωB97M-V": -12.9, "PW6B95-D3(BJ)": -11.7, "PBE0-D3(BJ)": -11.3, "r²SCAN-D4": -11.2}, {"member": "B(CH2CH3)2(CH3) + Zn(C2H5)2 → B(CH2CH3)3 + Zn(C2H5)(CH3)", "ωB97M-V": -12.7, "PW6B95-D3(BJ)": -11.7, "PBE0-D3(BJ)": -11.0, "r²SCAN-D4": -10.9}, {"member": "B(CH3)3 + Zn(C2H5)2 → B(CH2CH3)(CH3)2 + Zn(C2H5)(CH3)", "ωB97M-V": -13.6, "PW6B95-D3(BJ)": -12.2, "PBE0-D3(BJ)": -12.0, "r²SCAN-D4": -12.0}, {"member": "Ga(C2H5)(CH3)2 + Zn(C2H5)2 → Ga(C2H5)2(CH3) + Zn(C2H5)(CH3)", "ωB97M-V": -6.3, "PW6B95-D3(BJ)": -5.4, "PBE0-D3(BJ)": -5.5, "r²SCAN-D4": -5.4}, {"member": "Ga(C2H5)2(CH3) + Zn(C2H5)2 → Ga(C2H5)3 + Zn(C2H5)(CH3)", "ωB97M-V": -6.2, "PW6B95-D3(BJ)": -5.2, "PBE0-D3(BJ)": -5.4, "r²SCAN-D4": -5.3}, {"member": "Ga(CH3)3 + Zn(C2H5)2 → Ga(C2H5)(CH3)2 + Zn(C2H5)(CH3)", "ωB97M-V": -6.8, "PW6B95-D3(BJ)": -5.8, "PBE0-D3(BJ)": -5.9, "r²SCAN-D4": -5.8}, {"member": "In(C2H5)(CH3)2 + Zn(C2H5)2 → In(C2H5)2(CH3) + Zn(C2H5)(CH3)", "ωB97M-V": -5.0, "PW6B95-D3(BJ)": -4.3, "PBE0-D3(BJ)": -4.5, "r²SCAN-D4": -4.5}, {"member": "In(C2H5)2(CH3) + Zn(C2H5)2 → In(C2H5)3 + Zn(C2H5)(CH3)", "ωB97M-V": -4.6, "PW6B95-D3(BJ)": -3.9, "PBE0-D3(BJ)": -4.2, "r²SCAN-D4": -4.0}, {"member": "In(CH3)3 + Zn(C2H5)2 → In(C2H5)(CH3)2 + Zn(C2H5)(CH3)", "ωB97M-V": -5.2, "PW6B95-D3(BJ)": -4.7, "PBE0-D3(BJ)": -4.7, "r²SCAN-D4": -4.6}, {"member": "Nb(CH3)3Cl2 + Zn(C2H5)2 → Nb(C2H5)(CH3)2Cl2 + Zn(C2H5)(CH3)", "note": "Its own record has doubts.", "ωB97M-V": -16.8, "PW6B95-D3(BJ)": -17.0, "PBE0-D3(BJ)": -16.4, "r²SCAN-D4": -16.0}, {"member": "Pt(CH3)2(CO)2 + Zn(C2H5)2 → Pt(C2H5)(CH3)(CO)2 + Zn(C2H5)(CH3)", "ωB97M-V": -11.4, "PW6B95-D3(BJ)": -10.8, "PBE0-D3(BJ)": -10.8, "r²SCAN-D4": -11.4}, {"member": "Pt(CH3)2(cod) + Zn(C2H5)2 → Pt(C2H5)(CH3)(cod) + Zn(C2H5)(CH3) (cod is 1,5-cyclooctadiene, C8H12)", "note": "Its own record has doubts.", "ωB97M-V": -11.9, "PW6B95-D3(BJ)": -11.5, "PBE0-D3(BJ)": -10.7, "r²SCAN-D4": -11.0}, {"member": "Pt(CH3)3Cp + Zn(C2H5)2 → Pt(C2H5)(CH3)2Cp + Zn(C2H5)(CH3) (Cp is cyclopentadienyl, C5H5)", "note": "Its own record has doubts.", "ωB97M-V": -22.8, "PW6B95-D3(BJ)": -21.7, "PBE0-D3(BJ)": -21.3, "r²SCAN-D4": -22.6}, {"member": "Pt(MeCp)(CH3)3 + Zn(C2H5)2 → Pt(C2H5)(MeCp)(CH3)2 + Zn(C2H5)(CH3) (MeCp is methylcyclopentadienyl, C6H7)", "note": "Its own record has doubts.", "ωB97M-V": -22.3, "PW6B95-D3(BJ)": -21.0, "PBE0-D3(BJ)": -20.9, "r²SCAN-D4": -22.0}, {"member": "Ru(CH3)Cp(CO)2 + Zn(C2H5)2 → Ru(C2H5)Cp(CO)2 + Zn(C2H5)(CH3) (Cp is cyclopentadienyl, C5H5)", "note": "Its own record has doubts.", "ωB97M-V": -16.7, "PW6B95-D3(BJ)": -16.2, "PBE0-D3(BJ)": -15.7, "r²SCAN-D4": -17.1}, {"member": "Si(CH2CH3)(CH3)3 + Zn(C2H5)2 → Si(CH2CH3)2(CH3)2 + Zn(C2H5)(CH3)", "ωB97M-V": -10.9, "PW6B95-D3(BJ)": -9.9, "PBE0-D3(BJ)": -9.5, "r²SCAN-D4": -8.5}, {"member": "Si(CH2CH3)2(CH3)2 + Zn(C2H5)2 → Si(CH2CH3)3(CH3) + Zn(C2H5)(CH3)", "ωB97M-V": -10.4, "PW6B95-D3(BJ)": -9.0, "PBE0-D3(BJ)": -9.1, "r²SCAN-D4": -8.1}, {"member": "Si(CH2CH3)3(CH3) + Zn(C2H5)2 → Si(CH2CH3)4 + Zn(C2H5)(CH3)", "ωB97M-V": -11.3, "PW6B95-D3(BJ)": -9.7, "PBE0-D3(BJ)": -10.0, "r²SCAN-D4": -8.9}, {"member": "Si(CH3)3(N(CH3)2) + Zn(C2H5)2 → Si(CH2CH3)(CH3)2(N(CH3)2) + Zn(C2H5)(CH3)", "ωB97M-V": -11.9, "PW6B95-D3(BJ)": -10.8, "PBE0-D3(BJ)": -10.5, "r²SCAN-D4": -9.7}, {"member": "Si(CH3)4 + Zn(C2H5)2 → Si(CH2CH3)(CH3)3 + Zn(C2H5)(CH3)", "ωB97M-V": -9.8, "PW6B95-D3(BJ)": -8.6, "PBE0-D3(BJ)": -8.7, "r²SCAN-D4": -7.7}, {"member": "SiCl(CH2CH3)(CH3)2 + Zn(C2H5)2 → SiCl(CH2CH3)2(CH3) + Zn(C2H5)(CH3)", "ωB97M-V": -11.2, "PW6B95-D3(BJ)": -10.0, "PBE0-D3(BJ)": -10.1, "r²SCAN-D4": -9.0}, {"member": "SiCl(CH2CH3)2(CH3) + Zn(C2H5)2 → SiCl(CH2CH3)3 + Zn(C2H5)(CH3)", "note": "Its own record has doubts.", "ωB97M-V": -11.9, "PW6B95-D3(BJ)": -10.6, "PBE0-D3(BJ)": -10.5, "r²SCAN-D4": -9.5}, {"member": "SiCl(CH3)3 + Zn(C2H5)2 → SiCl(CH2CH3)(CH3)2 + Zn(C2H5)(CH3)", "ωB97M-V": -11.3, "PW6B95-D3(BJ)": -10.1, "PBE0-D3(BJ)": -10.2, "r²SCAN-D4": -9.2}, {"member": "SiH(CH2CH3)(CH3)2 + Zn(C2H5)2 → SiH(CH2CH3)2(CH3) + Zn(C2H5)(CH3)", "ωB97M-V": -10.7, "PW6B95-D3(BJ)": -9.7, "PBE0-D3(BJ)": -9.4, "r²SCAN-D4": -8.5}, {"member": "SiH(CH2CH3)2(CH3) + Zn(C2H5)2 → SiH(CH2CH3)3 + Zn(C2H5)(CH3)", "ωB97M-V": -10.5, "PW6B95-D3(BJ)": -9.1, "PBE0-D3(BJ)": -9.3, "r²SCAN-D4": -8.5}, {"member": "SiH(CH3)3 + Zn(C2H5)2 → SiH(CH2CH3)(CH3)2 + Zn(C2H5)(CH3)", "ωB97M-V": -9.9, "PW6B95-D3(BJ)": -8.6, "PBE0-D3(BJ)": -8.9, "r²SCAN-D4": -8.0}, {"member": "Sn(C2H5)(CH3)3 + Zn(C2H5)2 → Sn(C2H5)2(CH3)2 + Zn(C2H5)(CH3)", "ωB97M-V": -9.4, "PW6B95-D3(BJ)": -8.5, "PBE0-D3(BJ)": -8.4, "r²SCAN-D4": -7.8}, {"member": "Sn(C2H5)2(CH3)2 + Zn(C2H5)2 → Sn(C2H5)3(CH3) + Zn(C2H5)(CH3)", "ωB97M-V": -9.2, "PW6B95-D3(BJ)": -8.0, "PBE0-D3(BJ)": -8.3, "r²SCAN-D4": -7.7}, {"member": "Sn(CH3)4 + Zn(C2H5)2 → Sn(C2H5)(CH3)3 + Zn(C2H5)(CH3)", "ωB97M-V": -8.9, "PW6B95-D3(BJ)": -7.8, "PBE0-D3(BJ)": -8.1, "r²SCAN-D4": -7.5}, {"member": "Ta(CH3)3Cl2 + Zn(C2H5)2 → Ta(C2H5)(CH3)2Cl2 + Zn(C2H5)(CH3)", "ωB97M-V": -13.6, "PW6B95-D3(BJ)": -13.7, "PBE0-D3(BJ)": -12.9, "r²SCAN-D4": -12.7}, {"member": "Ti(CH3)2Cp2 + Zn(C2H5)2 → Ti(C2H5)(CH3)Cp2 + Zn(C2H5)(CH3) (Cp is cyclopentadienyl, C5H5)", "ωB97M-V": -8.4, "PW6B95-D3(BJ)": -8.9, "PBE0-D3(BJ)": -6.9, "r²SCAN-D4": -7.0}, {"member": "Ti(CH3)Cl3 + Zn(C2H5)2 → Ti(C2H5)Cl3 + Zn(C2H5)(CH3)", "note": "Its own record has doubts.", "ωB97M-V": -17.1, "PW6B95-D3(BJ)": -17.6, "PBE0-D3(BJ)": -17.3, "r²SCAN-D4": -16.4}, {"member": "W(CH3)6 + Zn(C2H5)2 → W(C2H5)(CH3)5 + Zn(C2H5)(CH3)", "note": "Its own record has doubts.", "ωB97M-V": -20.9, "PW6B95-D3(BJ)": -21.3, "PBE0-D3(BJ)": -14.1, "r²SCAN-D4": -15.1}, {"member": "Zn(CH3)2 + Zn(C2H5)2 → Zn(C2H5)(CH3) + Zn(C2H5)(CH3)", "ωB97M-V": 0.2, "PW6B95-D3(BJ)": 0.2, "PBE0-D3(BJ)": 0.2, "r²SCAN-D4": 0.2}], "agreement": {"margin": 4.0, "all methods": {"on_each_member's_sign": {"agree": 32, "disagree": 0, "too_close_to_tell": 9}, "on_each_pair's_order": {"agree": 429, "disagree": 0, "too_close_to_tell": 391}}, "PW6B95-D3(BJ) against ωB97M-V": {"on_each_member's_sign": {"agree": 32, "disagree": 0, "too_close_to_tell": 9}, "on_each_pair's_order": {"agree": 476, "disagree": 0, "too_close_to_tell": 344}, "mean_difference": 0.776, "mean_absolute_difference_as_percent_of_the_mean_size": 8.7, "mean_absolute_difference_in_changes_between_members_as_percent_of_their_mean_size": 9.8}, "PBE0-D3(BJ) against ωB97M-V": {"on_each_member's_sign": {"agree": 33, "disagree": 0, "too_close_to_tell": 8}, "on_each_pair's_order": {"agree": 460, "disagree": 0, "too_close_to_tell": 360}, "mean_difference": 1.09, "mean_absolute_difference_as_percent_of_the_mean_size": 11.1, "mean_absolute_difference_in_changes_between_members_as_percent_of_their_mean_size": 12.5}, "r²SCAN-D4 against ωB97M-V": {"on_each_member's_sign": {"agree": 32, "disagree": 0, "too_close_to_tell": 9}, "on_each_pair's_order": {"agree": 446, "disagree": 0, "too_close_to_tell": 374}, "mean_difference": 1.48, "mean_absolute_difference_as_percent_of_the_mean_size": 15.1, "mean_absolute_difference_in_changes_between_members_as_percent_of_their_mean_size": 16.9}}}, {"quantity": "the enthalpy of the fastest path's highest saddle over the free reactants at 298 K, in kJ/mol", "methods_and_checks": ["Single points in def2-TZVPD in PySCF, on ωB97X-D3(BJ) structures (or in a few cases ωB97X-V's) that the learned potential OrbMol-v2 proposed, with harmonic thermal terms. Each is one reaction of free molecules in the gas, which was listed by rule, and the pair may react faster in another way. Against measurements on small molecules, ωB97M-V missed three of our five marks. Its reaction enthalpies are off by 7 kJ/mol on average (8%) in 27 cases with no transition metal, which passed, and by 20 (24%) in 14 with one, which missed. Its 16 rates of abstraction are off threefold on average, which passed. Its 12 other rates are off twentyfold, and their changes between like cases by 106%, which missed. The worst are its only two of transition metals: Ti(NMe2)4 with NH3 is ten million times too slow, for no known reason, and Fe(CO)4 with H2, which changes spin, 20,000 times too fast. Its 20 activation energies are off by 7 kJ/mol (42%), which missed. In that order CCSD(T), which lacks that Ti case, is off by 6%, 16%, elevenfold, eightfold and 21%. Four more cases have no calculated rate. Nearly all the rates are of silanes and germanes, and none is of Mo, W, Ru, Rh or Ir, nor of an exchange between centres, a silylation, an addition to an oxo or a transfer of O."], "members": [{"member": "Al(C2H5)(CH3)Cl + Zn(C2H5)2 → Al(C2H5)2Cl + Zn(C2H5)(CH3)", "note": "Its own record has doubts.", "ωB97M-V": -55.7, "PW6B95-D3(BJ)": -63.2, "PBE0-D3(BJ)": -61.9, "r²SCAN-D4": -62.0}, {"member": "B(CH2CH3)(CH3)2 + Zn(C2H5)2 → B(CH2CH3)2(CH3) + Zn(C2H5)(CH3)", "ωB97M-V": 13.1, "PW6B95-D3(BJ)": 10.8, "PBE0-D3(BJ)": 9.6, "r²SCAN-D4": 7.6}, {"member": "B(CH2CH3)2(CH3) + Zn(C2H5)2 → B(CH2CH3)3 + Zn(C2H5)(CH3)", "ωB97M-V": 13.9, "PW6B95-D3(BJ)": 12.1, "PBE0-D3(BJ)": 10.4, "r²SCAN-D4": 8.7}, {"member": "B(CH3)3 + Zn(C2H5)2 → B(CH2CH3)(CH3)2 + Zn(C2H5)(CH3)", "ωB97M-V": 15.1, "PW6B95-D3(BJ)": 13.1, "PBE0-D3(BJ)": 10.9, "r²SCAN-D4": 8.9}, {"member": "Nb(CH3)3Cl2 + Zn(C2H5)2 → Nb(C2H5)(CH3)2Cl2 + Zn(C2H5)(CH3)", "note": "Its own record has doubts.", "ωB97M-V": 16.2, "PW6B95-D3(BJ)": 11.3, "PBE0-D3(BJ)": 18.2, "r²SCAN-D4": 19.4}, {"member": "Si(CH2CH3)(CH3)3 + Zn(C2H5)2 → Si(CH2CH3)2(CH3)2 + Zn(C2H5)(CH3)", "ωB97M-V": 200.8, "PW6B95-D3(BJ)": 194.9, "PBE0-D3(BJ)": 197.4, "r²SCAN-D4": 190.3}, {"member": "Si(CH2CH3)2(CH3)2 + Zn(C2H5)2 → Si(CH2CH3)3(CH3) + Zn(C2H5)(CH3)", "ωB97M-V": 209.0, "PW6B95-D3(BJ)": 202.0, "PBE0-D3(BJ)": 204.9, "r²SCAN-D4": 196.5}, {"member": "Si(CH2CH3)3(CH3) + Zn(C2H5)2 → Si(CH2CH3)4 + Zn(C2H5)(CH3)", "ωB97M-V": 201.3, "PW6B95-D3(BJ)": 193.6, "PBE0-D3(BJ)": 198.4, "r²SCAN-D4": 190.0}, {"member": "Si(CH3)3(N(CH3)2) + Zn(C2H5)2 → Si(CH2CH3)(CH3)2(N(CH3)2) + Zn(C2H5)(CH3)", "ωB97M-V": 148.2, "PW6B95-D3(BJ)": 140.8, "PBE0-D3(BJ)": 146.8, "r²SCAN-D4": 145.4}, {"member": "Si(CH3)4 + Zn(C2H5)2 → Si(CH2CH3)(CH3)3 + Zn(C2H5)(CH3)", "ωB97M-V": 205.1, "PW6B95-D3(BJ)": 200.2, "PBE0-D3(BJ)": 201.2, "r²SCAN-D4": 194.6}, {"member": "SiCl(CH2CH3)2(CH3) + Zn(C2H5)2 → SiCl(CH2CH3)3 + Zn(C2H5)(CH3)", "note": "Its own record has doubts.", "ωB97M-V": 170.4, "PW6B95-D3(BJ)": 161.7, "PBE0-D3(BJ)": 166.2, "r²SCAN-D4": 167.0}, {"member": "SiH(CH2CH3)(CH3)2 + Zn(C2H5)2 → SiH(CH2CH3)2(CH3) + Zn(C2H5)(CH3)", "ωB97M-V": 181.9, "PW6B95-D3(BJ)": 174.4, "PBE0-D3(BJ)": 175.1, "r²SCAN-D4": 172.2}, {"member": "SiH(CH2CH3)2(CH3) + Zn(C2H5)2 → SiH(CH2CH3)3 + Zn(C2H5)(CH3)", "ωB97M-V": 177.9, "PW6B95-D3(BJ)": 168.9, "PBE0-D3(BJ)": 171.0, "r²SCAN-D4": 168.3}, {"member": "SiH(CH3)3 + Zn(C2H5)2 → SiH(CH2CH3)(CH3)2 + Zn(C2H5)(CH3)", "ωB97M-V": 185.7, "PW6B95-D3(BJ)": 179.4, "PBE0-D3(BJ)": 177.9, "r²SCAN-D4": 175.5}, {"member": "Sn(C2H5)(CH3)3 + Zn(C2H5)2 → Sn(C2H5)2(CH3)2 + Zn(C2H5)(CH3)", "ωB97M-V": 126.7, "PW6B95-D3(BJ)": 121.4, "PBE0-D3(BJ)": 122.6, "r²SCAN-D4": 110.6}, {"member": "Sn(C2H5)2(CH3)2 + Zn(C2H5)2 → Sn(C2H5)3(CH3) + Zn(C2H5)(CH3)", "ωB97M-V": 124.7, "PW6B95-D3(BJ)": 119.1, "PBE0-D3(BJ)": 120.3, "r²SCAN-D4": 109.0}, {"member": "Sn(CH3)4 + Zn(C2H5)2 → Sn(C2H5)(CH3)3 + Zn(C2H5)(CH3)", "ωB97M-V": 127.8, "PW6B95-D3(BJ)": 123.8, "PBE0-D3(BJ)": 123.7, "r²SCAN-D4": 111.3}, {"member": "Ti(CH3)2Cp2 + Zn(C2H5)2 → Ti(C2H5)(CH3)Cp2 + Zn(C2H5)(CH3) (Cp is cyclopentadienyl, C5H5)", "ωB97M-V": 92.5, "PW6B95-D3(BJ)": 67.3, "PBE0-D3(BJ)": 86.4, "r²SCAN-D4": 77.5}, {"member": "Ti(CH3)Cl3 + Zn(C2H5)2 → Ti(C2H5)Cl3 + Zn(C2H5)(CH3)", "note": "Its own record has doubts.", "ωB97M-V": 20.6, "PW6B95-D3(BJ)": 10.1, "PBE0-D3(BJ)": 15.5, "r²SCAN-D4": 17.0}, {"member": "W(CH3)6 + Zn(C2H5)2 → W(C2H5)(CH3)5 + Zn(C2H5)(CH3)", "note": "Its own record has doubts.", "ωB97M-V": 6.1, "PW6B95-D3(BJ)": 1.3, "PBE0-D3(BJ)": 16.0, "r²SCAN-D4": 8.7}, {"member": "Zn(CH3)2 + Zn(C2H5)2 → Zn(C2H5)(CH3) + Zn(C2H5)(CH3)", "ωB97M-V": 12.0, "PW6B95-D3(BJ)": 13.7, "PBE0-D3(BJ)": 9.9, "r²SCAN-D4": 4.5}], "agreement": {"margin": 4.0, "all methods": {"on_each_member's_sign": {"agree": 20, "disagree": 0, "too_close_to_tell": 1}, "on_each_pair's_order": {"agree": 179, "disagree": 4, "too_close_to_tell": 27}}, "PW6B95-D3(BJ) against ωB97M-V": {"on_each_member's_sign": {"agree": 20, "disagree": 0, "too_close_to_tell": 1}, "on_each_pair's_order": {"agree": 187, "disagree": 0, "too_close_to_tell": 23}, "mean_difference": -6.5, "mean_absolute_difference_as_percent_of_the_mean_size": 6.1, "mean_absolute_difference_in_changes_between_members_as_percent_of_their_mean_size": 4.9}, "PBE0-D3(BJ) against ωB97M-V": {"on_each_member's_sign": {"agree": 21, "disagree": 0}, "on_each_pair's_order": {"agree": 185, "disagree": 4, "too_close_to_tell": 21}, "mean_difference": -3.47, "mean_absolute_difference_as_percent_of_the_mean_size": 4.2, "mean_absolute_difference_in_changes_between_members_as_percent_of_their_mean_size": 3.5}, "r²SCAN-D4 against ωB97M-V": {"on_each_member's_sign": {"agree": 21, "disagree": 0}, "on_each_pair's_order": {"agree": 187, "disagree": 1, "too_close_to_tell": 22}, "mean_difference": -8.2, "mean_absolute_difference_as_percent_of_the_mean_size": 8.0, "mean_absolute_difference_in_changes_between_members_as_percent_of_their_mean_size": 6.5}}}]}